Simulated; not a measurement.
{"material": "I4/mmm Ba₂HfS₄(101) on P-1 HfZrO₄(110) [baddeleyite (110)]", "family": "junctions of semiconductors and insulators", "design": {"substrate": "HfZrO4", "film": "Ba2HfS4", "fit": 1}, "method": "One abrupt interface between two stoichiometric slabs in vacuum, at 0 K, with the film strained to the substrate. Indices are on the axes of each space group's standard setting. Each crystal was relaxed beforehand in r²SCAN+rVV10 in VASP. The learned potential PET-MAD ranked its faces and endings, and with D3 chose the arrangement, and but for magnetic metals and some other magnets set the film's thinning and inner displacements and each slab's far face, which DFT holds as they are. r²SCAN+rVV10 in our DFT code (PAW, 480 eV, dipole correction) relaxed up to 6 Å on each side of the interface, and the same atoms of each slab alone, for up to three pairs of endings. The values are those of the pair with the highest work of separation less the cost of its two cuts, which is the potential's less what the bare slabs gain in DFT. Band edges are those of the unstrained bulk crystals in HSE06, plus any spin–orbit shift from r²SCAN in VASP, lined up by the atoms' potentials in each slab's middle, and followed to the interface along any field there.", "check_against_measurements": {"summary": "The valence offsets were compared with published measurements on 103 pairs, whatever face was measured, and the conduction offsets on 40, many of them derived from measured gaps. They were 0.91 and 0.93 eV off (root mean square). Half of the valence offsets were within 0.38 eV, but 19 missed by over 1 eV, and the worst by 3.9 eV. Sorted afterwards, those with a face that is said to be made neutral by a partly filled plane, or with a warning of a field, did no better than predicting no change, and those with a gap of over 6 eV were about 1.2 eV off. The work and the dipole are unchecked. About a fifth of the library was added after this comparison: most of its magnets, ordered alloys and semimetals, every crystal of over 24 atoms, and those with Pr, Nd or a noble gas.", "properties": {"valence offset": {"bar": "missed, with a mean error in a change of 0.92 eV, against a bar of 0.35 and 1.76 for predicting no change", "least_change_taken_as_resolved": "0.95 eV"}, "conduction offset": {"bar": "missed, with a mean error in a change of 0.70 eV, against a bar of 0.35 and 1.42 for predicting no change", "least_change_taken_as_resolved": "0.95 eV"}}}, "known_limit": "Our DFT code often warns that a k-mesh, which is shifted off Γ, lacks the crystal's symmetry. For 107 bulk crystals with that warning, the HSE06 gaps were within 0.1 eV of VASP's. Its effect on the slabs is untested.", "warnings": ["HfZrO₄ is a small ordered cell, which stands for a crystal whose mixed atoms are usually disordered. Its gap and band edges may differ from a random one's by a few tenths of an eV.", "Nothing tests how far the two crystals would react in time, or whether this interface could be grown. Other faces, endings or oxygen contents can give very different values."], "caution": "Some of these results are doubtful; see the notes after them.", "substrate": {"formula": "HfZrO4", "space_group": "P-1", "lattice_lengths_A": [5.118, 5.194, 5.295], "face": "(110)", "cells_in_the_ending": 1, "outer_planes_before_relaxing": "ZrO₃, Hf at 0.5 Å, O at 0.8 Å, O at 1.5 Å", "on_the_relaxed_bare_face": "each element's outermost atom lies at a depth of 0.0 Å for O, 0.4 Å for Zr and 0.5 Å for Hf", "hse06_gap_eV": 5.37, "r2scan_rvv10_gap_without_spin_orbit_coupling_eV": 4.29, "spin_orbit_coupling_included": true, "bare_ionisation_energy_eV": 6.95, "bare_electron_affinity_eV": 1.58}, "film": {"formula": "Ba2HfS4", "space_group": "I4/mmm", "lattice_lengths_A": [4.922, 4.922, 15.737], "face": "(101)", "cells_in_the_ending": 2, "outer_planes_before_relaxing": "Ba, S₂ at 0.9 Å, Hf₂S₂ at 1.7 Å, S₂ at 2.4 Å", "on_the_relaxed_bare_face": "each element's outermost atom lies at a depth of 0.0 Å for Ba, 0.3 Å for S and 1.3 Å for Hf", "note": "The lattice lengths are the unstrained crystal's, and the bare levels the strained film's.", "hse06_gap_eV": 1.62, "r2scan_rvv10_gap_without_spin_orbit_coupling_eV": 1.15, "spin_orbit_coupling_included": true, "bare_ionisation_energy_eV": 5.05, "bare_electron_affinity_eV": 3.43}, "fit": "2 cells of Ba₂HfS₄(101) on 2 of HfZrO₄(110), with [11-1] along [1-1-1], in 76.6 Å² and 190 atoms; the film is strained by −0.9% and −4.7% in the plane and +1.6% along its normal", "values": {"valence_offset_eV": 2.02, "conduction_offset_eV": -1.72, "work_of_separation_J_per_m2": 1.4, "shortest_distance_across_A": 1.97, "interface_dipole_eV": 0.12, "alignment": "straddling (type I), with the lower conduction edge in Ba₂HfS₄ and the higher valence edge in Ba₂HfS₄"}, "standard_errors": {}, "definitions": {"valence_offset_eV": "The film's valence edge less the substrate's.", "conduction_offset_eV": "The film's conduction edge less the substrate's.", "work_of_separation_J_per_m2": "The energy to part the interface into two relaxed slabs, with the film still strained.", "shortest_distance_across_A": "The shortest distance between an atom of the substrate and one of the film.", "interface_dipole_eV": "How far joining raises the film's levels against the substrate's, from where a common vacuum level puts them."}, "search": ["the learned potential PET-MAD, with D3's dispersion, relaxed 48 placings of 3 pairs of endings, and has a work of separation of 1.47 J/m² for this one", "HfZrO₄ ends, before relaxing and in one cell of its face, in ZrO₃, Hf at 0.5 Å, O at 0.8 Å, O at 1.5 Å", "Ba₂HfS₄(101) is made neutral by a partly filled outer plane, and ends, before relaxing and in 2 cells of its face, in Ba, S₂ at 0.9 Å, Hf₂S₂ at 1.7 Å, S₂ at 2.4 Å", "HfZrO₄'s indices are on its ordered cell's axes, and its (110) is the (110) face of its parent baddeleyite"], "other_endings": ["in the same DFT with Ba₂HfS₄ ending in Ba, S₂ at 0.7 Å, Ba₂ at 1.3 Å, S₂ at 2.3 Å, which ranks 0.50 J/m² behind: valence offset +2.06 eV, conduction offset −1.68 eV, dipole −0.71 eV and work of separation 0.91 J/m², with a bare ionisation energy of 4.18 eV for Ba₂HfS₄ and Ba–O nearest across (its joined cell's furthest atom, of S, moved 0.66 Å)", "in the same DFT with Ba₂HfS₄ ending in S, Ba₂ at 0.7 Å, S₂ at 1.6 Å, Hf₂S₂ at 2.3 Å, which ranks 0.69 J/m² behind: valence offset +1.12 eV, conduction offset −2.63 eV, dipole −0.66 eV and work of separation 0.75 J/m², with a bare ionisation energy of 5.17 eV for Ba₂HfS₄ and Ba–O nearest across (its joined cell's furthest atom, of S, moved 0.77 Å)"], "bonding": "shortest distance across 1.97 Å (Hf–O, the film's atom first); contacts within 1.17 times their covalent radii and 0.7 Å of both atoms' shortest: Hf–O 2.6 per nm² at 1.97–2.07 Å, Ba–O 2.6 per nm² at 2.44–2.75 Å, S–Zr 2.6 per nm² at 2.58–2.64 Å, S–Hf 2.6 per nm² at 2.64–2.66 Å", "structure": {"cell_A": [[-4.474, 7.237, 0.0], [-6.115, -7.237, 0.0], [0.0, 0.0, 56.0]], "symbols": "O O O Zr Hf O O Hf Zr O O O O O O Zr Hf O O Hf Zr O O O O O O Zr Hf O O Hf Zr O O O O O O Zr Hf O O Hf Zr O O O O O O Zr Hf O O Hf Zr O O O O O O Zr Hf O O Hf Zr O O O O O O Zr Hf O O Hf Zr O O O O O O Zr Hf O O Hf Zr O O O O O O Zr Hf O O Hf Zr O O O O O O Zr Hf O O Hf Zr O O O Ba S S Ba Ba S S Hf S Hf S S S Ba Ba S S Ba Ba S S Hf S Hf S S S Ba Ba S S Ba Ba S S Hf S Hf S S S Ba Ba S S Ba Ba S S Hf S Hf S S S Ba Ba S S Ba Ba S S Hf S Hf S S S Ba", "substrate_atoms": 120, "positions_from_the_learned_potential_A": [[-2.73, 4.17, 7.55], [-6.33, -2.98, 7.6], [-9.13, -0.1, 7.68], [-7.51, -4.66, 7.91], [-7.6, -1.35, 8.06], [-1.25, 0.48, 7.88], [-5.01, 2.27, 9.03], [-4.04, 4.07, 9.18], [-4.87, 0.23, 9.31], [-2.39, 2.7, 9.57], [-6.13, -1.46, 9.64], [-8.76, -1.55, 9.75], [-3.68, 0.66, 11.11], [-1.04, 0.75, 11.18], [-4.04, 3.63, 11.26], [-7.52, -1.01, 11.42], [-2.33, 2.38, 11.6], [-7.52, -3.05, 11.85], [-5.78, -1.29, 12.57], [-4.9, 0.52, 12.88], [-5.78, -3.29, 13.07], [-8.44, -0.68, 13.19], [-7.01, -5.08, 13.29], [-3.54, 2.22, 13.34], [-3.68, 4.41, 14.74], [-7.15, -2.77, 14.79], [-4.91, 0.07, 14.89], [-2.26, 2.68, 15.01], [-8.45, -1.13, 15.19], [-2.27, 0.68, 15.5], [-6.61, -4.81, 16.2], [-5.73, -3.0, 16.51], [-0.5, 0.43, 16.7], [-3.16, 3.04, 16.82], [-7.03, -1.36, 16.91], [-9.67, -1.3, 16.96], [-4.52, 0.89, 18.37], [-1.87, 0.95, 18.41], [-5.74, -3.45, 18.51], [-8.39, -0.84, 18.63], [-3.17, 2.59, 18.82], [-8.4, -2.83, 19.13], [-6.68, -1.07, 19.88], [-0.45, 0.72, 20.14], [-6.64, -3.09, 20.3], [-9.38, -0.57, 20.45], [-1.75, 2.4, 20.6], [-4.37, 2.45, 20.58], [-4.57, 4.53, 22.1], [-8.02, -2.54, 22.2], [-0.4, 0.43, 22.17], [-3.13, 2.88, 22.34], [-9.41, -0.93, 22.53], [-3.08, 0.87, 22.68], [-7.7, -4.59, 23.73], [-6.52, -2.86, 23.77], [-1.48, 0.53, 23.94], [-4.24, 3.06, 24.26], [-7.89, -1.09, 24.51], [-4.55, 6.17, 24.16], [-3.55, -3.07, 7.55], [-5.51, 4.26, 7.6], [-3.84, -0.1, 7.68], [-6.69, 2.58, 7.91], [-2.31, -1.35, 8.06], [-6.55, 0.48, 7.88], [-5.83, -4.97, 9.03], [-4.86, -3.16, 9.18], [-10.16, 0.23, 9.31], [-7.68, 2.7, 9.57], [-5.31, 5.78, 9.64], [-3.46, -1.55, 9.75], [-8.98, 0.66, 11.11], [-6.34, 0.75, 11.18], [-4.86, -3.61, 11.26], [-2.23, -1.01, 11.42], [-7.63, 2.38, 11.6], [-6.7, 4.19, 11.85], [-4.96, 5.94, 12.57], [-5.72, -6.72, 12.88], [-4.96, 3.95, 13.07], [-3.14, -0.68, 13.19], [-6.19, 2.16, 13.29], [-4.36, -5.02, 13.34], [-4.5, -2.83, 14.74], [-6.33, 4.47, 14.79], [-10.2, 0.07, 14.89], [-7.56, 2.68, 15.01], [-3.15, -1.13, 15.19], [-7.57, 0.68, 15.5], [-5.79, 2.43, 16.2], [-4.91, 4.24, 16.51], [-5.8, 0.43, 16.7], [-3.98, -4.2, 16.82], [-1.73, -1.36, 16.91], [-4.38, -1.3, 16.96], [-9.81, 0.89, 18.37], [-7.16, 0.95, 18.41], [-4.92, 3.79, 18.51], [-3.1, -0.84, 18.63], [-3.99, -4.65, 18.82], [-3.11, -2.83, 19.13], [-1.38, -1.09, 19.9], [-5.73, 0.74, 20.08], [-5.81, 4.13, 20.32], [-4.03, -0.53, 20.4], [-7.03, 2.35, 20.52], [-5.2, -4.84, 20.55], [-5.37, -2.67, 21.93], [-2.73, -2.71, 22.04], [-5.6, 0.48, 22.09], [-3.97, -4.41, 22.22], [-4.01, -0.97, 22.42], [-8.28, 0.74, 22.68], [-6.84, 2.61, 23.74], [-5.84, 4.48, 23.82], [-6.58, 0.51, 23.78], [-5.11, -4.3, 23.84], [-2.63, -1.18, 23.98], [-5.34, -1.14, 23.94], [-5.91, -5.87, 48.45], [-4.02, 5.53, 48.21], [-7.31, 1.65, 48.21], [-4.39, 2.48, 47.16], [-7.31, -1.22, 46.96], [-2.11, 0.55, 46.57], [-5.46, -3.5, 46.54], [-4.89, 6.01, 45.92], [-6.56, 4.33, 45.81], [-7.91, 2.39, 45.91], [-9.4, 0.53, 45.54], [-3.12, 4.35, 44.95], [-6.01, 0.88, 44.94], [-7.08, -4.84, 43.97], [-4.0, -1.17, 43.91], [-0.94, -0.78, 43.39], [-3.96, -4.35, 43.39], [-5.34, 3.28, 42.71], [-8.4, -0.34, 42.71], [-3.29, 1.31, 41.75], [-6.34, -2.31, 41.75], [-1.45, -0.28, 40.99], [-2.99, -2.08, 40.99], [-4.51, -3.9, 40.99], [-6.04, -5.7, 40.99], [-4.09, 5.38, 40.23], [-7.15, 1.76, 40.23], [-8.15, -3.83, 39.27], [-5.09, -0.21, 39.27], [-1.99, 0.21, 38.6], [-5.05, -3.41, 38.6], [-6.41, 4.25, 37.94], [-9.47, 0.63, 37.94], [-4.36, 2.27, 36.98], [-7.41, -1.34, 36.98], [-2.52, 0.69, 36.22], [-4.06, -1.12, 36.21], [-5.58, -2.93, 36.22], [-7.11, -4.73, 36.21], [-5.16, 6.35, 35.46], [-8.22, 2.73, 35.46], [-3.11, 4.37, 34.5], [-6.16, 0.75, 34.5], [-3.06, 1.18, 33.83], [-6.12, -2.44, 33.83], [-3.01, -2.02, 33.16], [-6.07, -5.64, 33.16], [-5.42, 3.24, 32.2], [-8.48, -0.38, 32.2], [-3.59, 1.66, 31.44], [-5.13, -0.15, 31.44], [-6.65, -1.96, 31.44], [-8.18, -3.77, 31.44], [-1.76, 0.04, 30.73], [-4.77, -3.57, 30.75], [-4.11, 5.32, 29.84], [-7.23, 1.59, 29.95], [-4.3, 2.08, 29.04], [-7.02, -1.39, 29.08], [-3.96, -0.98, 28.34], [-7.13, -4.74, 28.64], [-6.14, 4.36, 26.47], [-9.43, 0.48, 27.74], [-4.3, 2.56, 26.16], [-6.03, 0.73, 26.35], [-7.86, -1.08, 26.58], [-3.06, 4.3, 27.18], [-2.4, 0.94, 26.32], [-6.03, -2.75, 26.37], [-3.94, -4.61, 25.97]], "relaxed_positions_A": [[-2.73, 4.17, 7.55], [-6.33, -2.98, 7.6], [-9.13, -0.1, 7.68], [-7.51, -4.66, 7.91], [-7.6, -1.35, 8.06], [-1.25, 0.48, 7.88], [-5.01, 2.27, 9.03], [-4.04, 4.07, 9.18], [-4.87, 0.23, 9.31], [-2.39, 2.7, 9.57], [-6.13, -1.46, 9.64], [-8.76, -1.55, 9.75], [-3.68, 0.66, 11.11], [-1.04, 0.75, 11.18], [-4.04, 3.63, 11.26], [-7.52, -1.01, 11.42], [-2.33, 2.38, 11.6], [-7.52, -3.05, 11.85], [-5.78, -1.29, 12.57], [-4.9, 0.52, 12.88], [-5.78, -3.29, 13.07], [-8.44, -0.68, 13.19], [-7.01, -5.08, 13.29], [-3.54, 2.22, 13.34], [-3.68, 4.41, 14.74], [-7.15, -2.77, 14.79], [-4.91, 0.07, 14.89], [-2.26, 2.68, 15.01], [-8.45, -1.13, 15.19], [-2.27, 0.68, 15.5], [-6.61, -4.81, 16.2], [-5.73, -3.0, 16.51], [-0.5, 0.43, 16.7], [-3.16, 3.04, 16.82], [-7.03, -1.36, 16.91], [-9.67, -1.3, 16.96], [-4.52, 0.89, 18.37], [-1.87, 0.95, 18.41], [-5.74, -3.45, 18.51], [-8.39, -0.84, 18.63], [-3.17, 2.59, 18.82], [-8.4, -2.83, 19.13], [-6.66, -1.07, 19.87], [-0.45, 0.71, 20.15], [-6.64, -3.09, 20.31], [-9.36, -0.57, 20.45], [-1.75, 2.4, 20.6], [-4.37, 2.45, 20.58], [-4.56, 4.52, 22.1], [-8.01, -2.53, 22.2], [-0.4, 0.42, 22.16], [-3.12, 2.88, 22.35], [-9.41, -0.93, 22.53], [-3.08, 0.86, 22.67], [-7.69, -4.59, 23.71], [-6.52, -2.87, 23.78], [-1.49, 0.52, 23.95], [-4.24, 3.05, 24.27], [-7.88, -1.07, 24.54], [-4.55, 6.18, 24.16], [-3.55, -3.07, 7.55], [-5.51, 4.26, 7.6], [-3.84, -0.1, 7.68], [-6.69, 2.58, 7.91], [-2.31, -1.35, 8.06], [-6.55, 0.48, 7.88], [-5.83, -4.97, 9.03], [-4.86, -3.16, 9.18], [-10.16, 0.23, 9.31], [-7.68, 2.7, 9.57], [-5.31, 5.78, 9.64], [-3.46, -1.55, 9.75], [-8.98, 0.66, 11.11], [-6.34, 0.75, 11.18], [-4.86, -3.61, 11.26], [-2.23, -1.01, 11.42], [-7.63, 2.38, 11.6], [-6.7, 4.19, 11.85], [-4.96, 5.94, 12.57], [-5.72, -6.72, 12.88], [-4.96, 3.95, 13.07], [-3.14, -0.68, 13.19], [-6.19, 2.16, 13.29], [-4.36, -5.02, 13.34], [-4.5, -2.83, 14.74], [-6.33, 4.47, 14.79], [-10.2, 0.07, 14.89], [-7.56, 2.68, 15.01], [-3.15, -1.13, 15.19], [-7.57, 0.68, 15.5], [-5.79, 2.43, 16.2], [-4.91, 4.24, 16.51], [-5.8, 0.43, 16.7], [-3.98, -4.2, 16.82], [-1.73, -1.36, 16.91], [-4.38, -1.3, 16.96], [-9.81, 0.89, 18.37], [-7.16, 0.95, 18.41], [-4.92, 3.79, 18.51], [-3.1, -0.84, 18.63], [-3.99, -4.65, 18.82], [-3.11, -2.83, 19.13], [-1.37, -1.09, 19.89], [-5.73, 0.73, 20.09], [-5.81, 4.13, 20.33], [-4.02, -0.53, 20.39], [-7.03, 2.35, 20.52], [-5.21, -4.85, 20.55], [-5.36, -2.68, 21.92], [-2.72, -2.7, 22.03], [-5.6, 0.47, 22.08], [-3.96, -4.41, 22.22], [-4.01, -0.98, 22.41], [-8.28, 0.74, 22.67], [-6.84, 2.61, 23.72], [-5.83, 4.48, 23.83], [-6.58, 0.5, 23.79], [-5.11, -4.29, 23.84], [-2.64, -1.19, 23.98], [-5.34, -1.14, 23.94], [-5.9, -5.87, 48.48], [-4.01, 5.53, 48.24], [-7.3, 1.65, 48.24], [-4.37, 2.48, 47.19], [-7.29, -1.22, 46.99], [-2.1, 0.55, 46.6], [-5.45, -3.5, 46.57], [-4.87, 6.01, 45.95], [-6.54, 4.33, 45.84], [-7.9, 2.39, 45.94], [-9.39, 0.53, 45.57], [-3.1, 4.35, 44.98], [-5.99, 0.88, 44.97], [-7.07, -4.84, 44.0], [-3.99, -1.17, 43.94], [-0.93, -0.78, 43.42], [-3.95, -4.35, 43.42], [-5.33, 3.28, 42.74], [-8.39, -0.34, 42.74], [-3.27, 1.31, 41.78], [-6.33, -2.31, 41.78], [-1.44, -0.28, 41.02], [-2.97, -2.08, 41.02], [-4.5, -3.89, 41.02], [-6.03, -5.7, 41.02], [-4.07, 5.38, 40.26], [-7.13, 1.76, 40.26], [-8.14, -3.83, 39.3], [-5.08, -0.21, 39.3], [-1.98, 0.21, 38.63], [-5.03, -3.41, 38.63], [-6.4, 4.25, 37.97], [-9.46, 0.63, 37.97], [-4.34, 2.27, 37.01], [-7.4, -1.34, 37.01], [-2.51, 0.69, 36.25], [-4.04, -1.11, 36.24], [-5.57, -2.93, 36.25], [-7.1, -4.73, 36.24], [-5.14, 6.35, 35.49], [-8.2, 2.73, 35.49], [-3.09, 4.37, 34.53], [-6.15, 0.76, 34.53], [-3.05, 1.18, 33.86], [-6.1, -2.44, 33.86], [-3.0, -2.02, 33.19], [-6.05, -5.64, 33.19], [-5.41, 3.24, 32.23], [-8.47, -0.38, 32.23], [-3.58, 1.66, 31.47], [-5.11, -0.15, 31.47], [-6.64, -1.96, 31.47], [-8.17, -3.77, 31.47], [-1.75, 0.04, 30.74], [-4.74, -3.55, 30.76], [-4.1, 5.31, 29.86], [-7.22, 1.58, 29.97], [-4.3, 2.08, 29.06], [-7.01, -1.4, 29.1], [-3.94, -1.0, 28.36], [-7.13, -4.74, 28.66], [-6.16, 4.35, 26.46], [-9.42, 0.46, 27.77], [-4.31, 2.57, 26.18], [-6.02, 0.73, 26.35], [-7.83, -1.09, 26.61], [-3.06, 4.32, 27.18], [-2.4, 0.95, 26.32], [-6.01, -2.76, 26.37], [-3.96, -4.65, 25.96]], "largest_force_eV_per_A": 0.01}, "notes_on_the_results": {"warnings": ["Ba₂HfS₄'s bare levels, and so the dipole, are those of its partly filled plane, and may be far from a real surface's. So may the line-up, where the crystals hardly bond."]}, "run_times": ["structure search with the learned potential PET-MAD and D3 (190 atoms): 672 s on 16 vCPUs (AMD EPYC).", "r²SCAN+rVV10 potentials and edges of a bulk crystal in our DFT code, 2 runs (7 to 12 atoms): 6 to 10 s each on 16 vCPUs (AMD EPYC).", "HSE06 band edges of a bulk crystal in our DFT code, 2 runs (7 to 12 atoms): 9 s each on 16 vCPUs (AMD EPYC).", "r²SCAN+rVV10 relaxation of a slab in our DFT code, 7 runs (70 to 190 atoms): 56 to 737 s each on 16 vCPUs (AMD EPYC, Intel Xeon).", "r²SCAN+rVV10 single point of a slab in our DFT code, 3 runs (190 atoms): 187 to 357 s each on 60 vCPUs (AMD EPYC, Intel Xeon).", "r²SCAN+rVV10 single point of a slab in our DFT code, 4 runs (70 to 120 atoms): 90 to 170 s each on 16 vCPUs (AMD EPYC)."]}